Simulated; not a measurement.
{"formula": "RaGeF6", "space_group": "R-3", "property": "effective masses", "method": {"name": "r²SCAN without spin–orbit coupling or phonons, as the bare bands' conductivity masses, averaged over each edge's carriers at 300 K", "program": "The DFT code and BoltzTraP2 26.3.1"}, "notes": ["A carrier's mass is the harmonic mean over directions.", "The distance to the next band is the least at one k-point, among the states within 0.1 eV of the edge.", "The remaining notes are on the crystal's structure and ground state.", "Nearly all the compounds of Ra from which the hull is built are copies of like elements' compounds, so a missing competing phase is likelier than usual.", "The gap of a halide in r²SCAN is typically 25 to 35% too narrow, by our tests."], "caution": "Some of these results are doubtful; see the notes after them.", "structure": {"cell": {"a": 7.406, "c": 7.28}, "sites": [["Ra", "3a", 0, 0, 0], ["Ge", "3b", 0, 0, 0.5], ["F", "18f", 0.0749, 0.2223, 0.6473]], "relaxed_in": "r²SCAN", "starting_structure": "a guess, made by putting other elements into another crystal's structure, with its cell estimated from like compounds, by learned potentials and a fit to DFT's volumes"}, "values": {"electron_mass_mₑ": 0.54, "electron_masses_by_direction_mₑ": {"in the ab plane": 0.52, "along c": 0.58}, "electron_density_of_states_mass_mₑ": 0.53, "effective_density_of_conduction_states_at_300_K_per_cm3": 9.7e+18, "conduction_bottom_at": "Γ", "distance_to_the_next_conduction_band_eV": 3.81, "hole_mass_mₑ": 8.1, "hole_masses_by_direction_mₑ": {"in the ab plane": 6.6, "along c": 15}, "hole_density_of_states_mass_mₑ": 8.3, "effective_density_of_valence_states_at_300_K_per_cm3": 6e+20, "valence_top_at": "Γ", "distance_to_the_next_valence_band_eV": 0.12}, "ground_state": {"method": "r²SCAN", "program": "dft", "energy_above_hull_meV_per_atom": 0, "magnetic_order": "none"}, "notes_on_the_results": {"on_the_method": {"known_error": "We have no test on bands as narrow as its holes', whose masses depend strongly on the functional, and whose real carriers often hop as small polarons, while in our tests the electrons' masses of 12 semiconductors were 8% off HSE06's."}}, "run_times": {"this_property": ["r²SCAN single point with band energies, 3 runs (8 atoms, 100 k-points): from 16 s (bands at 96 k-points) to 27 s (bands at 187 k-points) on 4 vCPUs (Intel Xeon), summing to 59 s.", "r²SCAN single point with band energies, 2 runs (8 atoms, 100 k-points, bands at 320 k-points): 9 to 10 s each on 16 vCPUs (Intel Xeon).", "BoltzTraP2, band interpolation and Boltzmann transport (8 atoms, 5 bands, 357 irreducible k-points): 10 s on 4 vCPUs (AMD EPYC).", "Together these used 9.7 vCPU-minutes."]}}